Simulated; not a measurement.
{"formula": "Y2Rh5Sb2", "space_group": "P4/mmm", "property": "orbital make-up of the electronic states", "method": {"name": "r²SCAN, with Löwdin's projections of the states", "program": "our DFT code", "known_error": "In our tests on 61 crystals, our DFT code and VASP agreed within 0.05 eV on a centre and 1 point on a share nine times in ten, but another choice of orbitals often changes a share by 10 to 60% of itself, and typically moves a centre by 0.1 eV, or by 0.3 for an early metal's d and 0.7 for a metal's p."}, "notes": ["Our DFT code projects the states on free atoms' orbitals, made orthogonal by Löwdin's method, and our own script averages over energy, so counts and shares are approximate.", "A shell's centre is the mean energy of the middle 80% of its filled states, over all its element's atoms, and its marks are the means around their 10% and 90% points. Its count includes its share of the bonds, so a formally empty shell has one too.", "Energies are from the Fermi level, and states are counted down to −12 eV, or −17 for Y 4d, Sb 5s and Sb 5p. A shell may have gaps between its marks, so its centre is a mean and needn't be a level. Weight in a distant band can pull a mark far out, and the centre too.", "Densities of states are of both spins, and are converged to about 5%, except beside narrow peaks and in dips. Those at the Fermi level are averaged over about 0.1 eV, so beside a steep edge they take in its tail.", "The rest of the states lies in shells that aren't named, such as most elements' outer s, or in no orbital, as between the atoms. Most metals' empty p shells aren't projected on, so their neighbours' counts and shares take in part of that weight.", "The d shell of Y is wide enough to take in part of the neighbours' states, so its weight in the filled states and at the Fermi level can be too high.", "These states are calculated without spin–orbit coupling, which would split Sb 5p."], "values": {"filled_shells": {"Y 4d": {"electrons_per_atom": 2.0, "centre_eV": -2.48, "lower_mark_eV": -5.7, "upper_mark_eV": -0.5}, "Rh 4d": {"electrons_per_atom": 8.4, "centre_eV": -2.24, "lower_mark_eV": -4.1, "upper_mark_eV": -0.7}, "Sb 5s": {"electrons_per_atom": 1.4, "centre_eV": -10.7, "lower_mark_eV": -12.0, "upper_mark_eV": -5.9}, "Sb 5p": {"electrons_per_atom": 3.3, "centre_eV": -4.37, "lower_mark_eV": -6.3, "upper_mark_eV": -1.2}}, "states_at_the_fermi_level_per_eV_per_atom": 0.7, "mean_states_per_eV_per_atom_in_ranges_from_the_fermi_level": {"−1.5 to 0 eV": 1.1, "−0.3 to 0 eV": 0.87, "0 to 0.3 eV": 0.61, "0 to 1.5 eV": 0.47}, "shares_at_the_fermi_level_percent": {"Rh 4d": 71, "Y 4d": 10, "Sb 5p": 7, "Sb 5s": 1, "the rest": 11}, "states_at_the_fermi_level_per_eV_per_atom_of_its_element": {"Y 4d": 0.33, "Rh 4d": 0.89, "Sb 5s": 0.031, "Sb 5p": 0.21}}, "structure": {"cell": {"a": 4.337, "c": 9.104}, "sites": [["Y", "1a", 0, 0, 0], ["Y", "1b", 0, 0, 0.5], ["Rh", "1c", 0.5, 0.5, 0], ["Rh", "4i", 0, 0.5, 0.2096], ["Sb", "2h", 0.5, 0.5, 0.3457]], "relaxed_in": "r²SCAN", "starting_structure": "a guess, made by putting other elements into a known structure and scaling its cell"}, "ground_state": {"method": "r²SCAN", "program": "our DFT code", "energy_above_hull_meV_per_atom": 173, "magnetic_order": "none"}, "notes_on_the_results": {"notes": ["Within 1.5 eV of the Fermi level the density of states, per eV and atom and averaged over about 0.1 eV, is highest (1.47) at −1.40 eV. Within 1.5 eV of the Fermi level it is lowest (0.27) at +0.75 eV."]}, "run_times": {"this_property": ["Our DFT code, r²SCAN single point with density of states (9 atoms, 256 k-points, 1,800-point k-mesh for the density of states): 17 s on 16 vCPUs (AMD EPYC)."]}}